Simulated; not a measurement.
{"formula": "Hf2NiGeSi", "space_group": "C2/m", "property": "Bader charges", "method": {"name": "r²SCAN, with Bader's analysis of the density", "program": "our DFT code", "known_error": "In our tests on over 100 crystals, our DFT code's and VASP's mean charges of an element differed by 0.01 e in the median, and by about 0.3 e at most, in perchlorates, where our DFT code's match a calculation with all the electrons."}, "notes": ["Sites are numbered by element in the order of the structure's list, and are given only where an element's atoms differ by 0.05 e or more.", "A Bader charge is not an oxidation state: in a salt it's usually smaller, and in an alloy it also counts how the atoms share the space.", "Our own script averages the atoms' charges, and gives any maximum of the density on a bond between two like atoms of a non-metal or metalloid to those atoms.", "Electrons between the atoms, as in an electride, count as an atom's unless the density has a maximum there.", "The values leave out spin–orbit coupling."], "values": {"mean_charges_e": {"Hf": 1.48, "Ni": -0.88, "Ge": -1.44, "Si": -0.64}, "charges_of_unlike_sites_e": {"Hf1": 1.55, "Hf2": 1.4}, "mean_basin_volumes_Å3": {"Hf": 14.5, "Ni": 14.1, "Ge": 20.6, "Si": 15.7}}, "structure": {"cell": {"a": 9.725, "b": 3.88, "c": 9.518, "beta": 117.92}, "sites": [["Hf", "4i", 0.001, 0, 0.1708], ["Hf", "4i", 0.1882, 0, 0.6069], ["Ni", "4i", 0.2776, 0, 0.1453], ["Ge", "4i", 0.475, 0, 0.6209], ["Si", "4i", 0.3538, 0, 0.9367]], "relaxed_in": "r²SCAN", "starting_structure": "a guess, made by putting other elements into another crystal's structure, and relaxing or resizing it with learned potentials"}, "ground_state": {"method": "r²SCAN", "program": "our DFT code", "energy_above_hull_meV_per_atom": 0, "magnetic_order": "none"}, "run_times": {"this_property": ["Our DFT code, r²SCAN single point with Bader charges (10 atoms, 540 k-points): 22 s on 16 vCPUs (AMD EPYC)."]}}